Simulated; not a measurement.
{"formula": "Fr3Al2H9", "space_group": "P6_3/mmc", "property": "effective masses", "method": {"name": "r²SCAN without spin–orbit coupling or phonons, as the bare bands' conductivity masses, averaged over each edge's carriers at 300 K", "program": "The DFT code and BoltzTraP2 26.3.1"}, "notes": ["A carrier's mass is the harmonic mean over directions.", "The distance to the next band is the least at one k-point, among the states within 0.1 eV of the edge.", "Coordinates of k are in the reciprocal axes of the conventional cell.", "The remaining notes are on the crystal's structure and ground state.", "Nearly all the compounds of Fr from which the hull is built are copies of like elements' compounds, so a missing competing phase is likelier than usual.", "The gap in r²SCAN is typically 20 to 30% too narrow, by our tests."], "caution": "Some of these results are doubtful; see the notes after them.", "structure": {"cell": {"a": 6.409, "c": 14.974}, "sites": [["Fr", "2b", 0, 0, 0.25], ["Fr", "4f", "1/3", "2/3", 0.0836], ["Al", "4f", "1/3", "2/3", 0.6635], ["H", "6h", 0.5473, 0.0946, 0.25], ["H", "12k", 0.2011, 0.4022, 0.6082]], "relaxed_in": "r²SCAN", "starting_structure": "a guess, made by putting other elements into another crystal's structure, with its cell estimated from like compounds, by learned potentials and a fit to DFT's volumes"}, "values": {"electron_mass_mₑ": 0.48, "electron_masses_by_direction_mₑ": {"in the ab plane": 0.51, "along c": 0.44}, "electron_density_of_states_mass_mₑ": 0.77, "effective_density_of_conduction_states_at_300_K_per_cm3": 1.7e+19, "conduction_bottom_at": "near k = (0, 0, 0.44)", "distance_to_the_next_conduction_band_eV": 0.0, "hole_mass_mₑ": 7.6, "hole_masses_by_direction_mₑ": {"in the ab plane": 7.2, "along c": 8.6}, "hole_density_of_states_mass_mₑ": 12, "effective_density_of_valence_states_at_300_K_per_cm3": 1e+21, "valence_top_at": "M", "distance_to_the_next_valence_band_eV": 0.0}, "ground_state": {"method": "r²SCAN", "program": "dft", "energy_above_hull_meV_per_atom": 0, "magnetic_order": "none"}, "notes_on_the_results": {"on_the_method": {"known_error": "We have no test on bands as narrow as its holes', whose masses depend strongly on the functional, and whose real carriers often hop as small polarons, while in our tests the electrons' masses of 12 semiconductors were 8% off HSE06's."}}, "run_times": {"this_property": ["r²SCAN single point with band energies, 6 runs (28 atoms, 32 k-points): from 12 s (bands at 20 k-points) to 99 s (bands at 320 k-points) on 16 vCPUs (Intel Xeon), summing to 4.5 min.", "r²SCAN single point with band energies (28 atoms, 32 k-points, bands at 1 k-point): 24 s on 4 vCPUs (Intel Xeon).", "BoltzTraP2, band interpolation and Boltzmann transport (28 atoms, 6 bands, 182 irreducible k-points): 7 s on 4 vCPUs (Intel Xeon).", "Together these used 74 vCPU-minutes."]}}